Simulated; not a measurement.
{"material": "R-3c RhF₃(0001) on P2₁2₁2₁ As₂O₅(101)", "family": "junctions of semiconductors and insulators", "design": {"substrate": "As2O5", "film": "RhF3", "fit": 1}, "method": "One abrupt interface between two stoichiometric slabs in vacuum, at 0 K, with the film strained to the substrate. Indices are on the axes of each space group's standard setting. Each crystal was relaxed beforehand in r²SCAN+rVV10 in VASP. The learned potential PET-MAD ranked its faces and endings, and with D3 chose the arrangement, and but for magnetic metals and some other magnets set the film's thinning and inner displacements and each slab's far face, which DFT holds as they are. r²SCAN+rVV10 in our DFT code (PAW, 480 eV, dipole correction) relaxed up to 6 Å on each side of the interface, and the same atoms of each slab alone, for up to three pairs of endings. The values are those of the pair with the highest work of separation less the cost of its two cuts, which is the potential's less what the bare slabs gain in DFT. Band edges are those of the unstrained bulk crystals in HSE06, plus any spin–orbit shift from r²SCAN in VASP, lined up by the atoms' potentials in each slab's middle, and followed to the interface along any field there.", "check_against_measurements": {"summary": "The valence offsets were compared with published measurements on 103 pairs, whatever face was measured, and the conduction offsets on 40, many of them derived from measured gaps. They were 0.91 and 0.93 eV off (root mean square). Half of the valence offsets were within 0.38 eV, but 19 missed by over 1 eV, and the worst by 3.9 eV. Sorted afterwards, those with a face that is said to be made neutral by a partly filled plane, or with a warning of a field, did no better than predicting no change, and those with a gap of over 6 eV were about 1.2 eV off. The work and the dipole are unchecked. About a fifth of the library was added after this comparison: most of its magnets, ordered alloys and semimetals, every crystal of over 24 atoms, and those with Pr, Nd or a noble gas.", "properties": {"valence offset": {"bar": "missed, with a mean error in a change of 0.92 eV, against a bar of 0.35 and 1.76 for predicting no change", "least_change_taken_as_resolved": "0.95 eV"}, "conduction offset": {"bar": "missed, with a mean error in a change of 0.70 eV, against a bar of 0.35 and 1.42 for predicting no change", "least_change_taken_as_resolved": "0.95 eV"}}}, "known_limit": "Our DFT code often warns that a k-mesh, which is shifted off Γ, lacks the crystal's symmetry. For 107 bulk crystals with that warning, the HSE06 gaps were within 0.1 eV of VASP's. Its effect on the slabs is untested.", "warnings": ["Only those faces of As₂O₅ that have small cells were tried, so it may have one of lower energy.", "Nothing tests how far the two crystals would react in time, or whether this interface could be grown. Other faces, endings or oxygen contents can give very different values."], "caution": "Some of these results are doubtful; see the notes after them.", "substrate": {"formula": "As2O5", "space_group": "P2_12_12_1", "lattice_lengths_A": [4.635, 8.477, 8.655], "face": "(101)", "cells_in_the_ending": 1, "outer_planes_before_relaxing": "As, O₃ at 0.6 Å, AsO₄ at 1.2 Å, AsO₂ at 1.5 Å (the cut goes through a plane of As₂, and leaves it partly filled, with As)", "on_the_relaxed_bare_face": "each element's outermost atom lies at a depth of 0.0 Å for As and 0.3 Å for O", "hse06_gap_eV": 3.79, "r2scan_rvv10_gap_without_spin_orbit_coupling_eV": 2.52, "spin_orbit_coupling_included": true, "bare_ionisation_energy_eV": 9.17, "bare_electron_affinity_eV": 5.38}, "film": {"formula": "RhF3", "space_group": "R-3c", "lattice_lengths_A": [4.837, 4.837, 13.542], "face": "(0001)", "cells_in_the_ending": 2, "outer_planes_before_relaxing": "Rh, F₆ at 1.1 Å, Rh₂ at 2.3 Å", "on_the_relaxed_bare_face": "each element's outermost atom lies at a depth of 0.0 Å for F and 0.2 Å for Rh", "note": "The lattice lengths are the unstrained crystal's, and the bare levels the strained film's.", "hse06_gap_eV": 3.2, "r2scan_rvv10_gap_without_spin_orbit_coupling_eV": 1.43, "spin_orbit_coupling_included": true, "bare_ionisation_energy_eV": 8.77, "bare_electron_affinity_eV": 5.57}, "fit": "4 cells of RhF₃(0001) on 1 of As₂O₅(101), with [1-100] along [010], in 83.2 Å² and 300 atoms; the film is strained by +1.5% and +1.2% in the plane and −0.9% along its normal", "values": {"valence_offset_eV": 1.59, "conduction_offset_eV": 1.0, "work_of_separation_J_per_m2": 1.55, "shortest_distance_across_A": 1.79, "interface_dipole_eV": 1.19, "alignment": "staggered (type II), with the lower conduction edge in As₂O₅ and the higher valence edge in RhF₃"}, "standard_errors": {}, "definitions": {"valence_offset_eV": "The film's valence edge less the substrate's.", "conduction_offset_eV": "The film's conduction edge less the substrate's.", "work_of_separation_J_per_m2": "The energy to part the interface into two relaxed slabs, with the film still strained.", "shortest_distance_across_A": "The shortest distance between an atom of the substrate and one of the film.", "interface_dipole_eV": "How far joining raises the film's levels against the substrate's, from where a common vacuum level puts them."}, "search": ["the learned potential PET-MAD, with D3's dispersion, relaxed 32 placings, and has a work of separation of 1.48 J/m² for this one", "As₂O₅ ends, before relaxing and in one cell of its face, in As, O₃ at 0.6 Å, AsO₄ at 1.2 Å, AsO₂ at 1.5 Å (the cut goes through a plane of As₂, and leaves it partly filled, with As)", "RhF₃(0001) is made neutral by a partly filled outer plane, and ends, before relaxing and in 2 cells of its face, in Rh, F₆ at 1.1 Å, Rh₂ at 2.3 Å"], "other_endings": [], "bonding": "shortest distance across 1.79 Å (F–As, the film's atom first); contacts within 1.17 times their covalent radii and 0.7 Å of both atoms' shortest: F–As 3.6 per nm² at 1.79–1.83 Å, Rh–O 6.0 per nm² at 1.93–2.12 Å", "structure": {"cell_A": [[8.477, 0.0, 0.0], [0.0, 9.818, 0.0], [0.0, 0.0, 56.0]], "symbols": "As O O O O O As O O O O As O As As O As O O O O As O O O O O As As O O O O O As O O O O As O As As O As O O O O As O O O O O As As O O O O O As O O O O As O As As O As O O O O As O O O O O As As O O O O O As O O O O As O As As O As O O O O As O O O O O As As O O O O O As O O O O As O As As O As O O O O As O O O O O As Rh F F F F F F Rh Rh F F F F F F Rh Rh F F F F F F Rh Rh F F F F F F Rh Rh F F F F F F Rh Rh F F F F F F Rh Rh F F F F F F Rh Rh F F F F F F Rh Rh F F F F F F Rh Rh F F F F F F Rh Rh F F F F F F Rh Rh F F F F F F Rh Rh F F F F F F Rh Rh F F F F F F Rh Rh F F F F F F Rh Rh F F F F F F Rh Rh F F F F F F Rh Rh F F F F F F Rh Rh F F F F F F Rh Rh F F F F F F Rh", "substrate_atoms": 140, "positions_from_the_learned_potential_A": [[1.4, 9.42, 6.76], [1.81, 1.32, 7.08], [5.27, 8.39, 7.1], [7.64, 3.14, 7.18], [4.23, 0.94, 7.85], [8.44, 9.27, 7.84], [2.94, 2.11, 8.19], [2.53, 8.62, 7.89], [1.9, 3.56, 8.1], [6.39, 6.06, 8.16], [4.96, 5.98, 8.27], [4.22, 9.03, 8.13], [4.34, 3.25, 8.22], [0.16, 3.44, 8.39], [4.6, 4.56, 9.28], [0.06, 4.98, 9.18], [8.23, 8.95, 9.5], [0.11, 2.15, 9.57], [2.72, 1.59, 9.81], [6.1, 4.34, 10.01], [6.62, 9.4, 9.74], [7.14, 5.91, 9.86], [4.17, 8.7, 9.82], [8.4, 7.29, 9.83], [3.31, 4.87, 10.29], [0.94, 9.67, 10.44], [5.85, 6.9, 10.61], [1.25, 1.68, 10.87], [5.54, 8.61, 11.03], [1.54, 3.38, 11.41], [5.13, 0.58, 11.45], [7.61, 5.35, 11.53], [4.19, 2.95, 11.85], [8.26, 1.6, 11.94], [2.94, 4.28, 12.07], [2.31, 0.93, 12.18], [1.9, 5.79, 12.13], [6.92, 8.71, 12.19], [4.27, 8.07, 12.25], [3.96, 1.35, 12.38], [4.42, 5.24, 12.61], [0.28, 5.74, 12.65], [4.52, 6.77, 13.33], [0.18, 7.27, 13.37], [8.2, 1.34, 13.61], [0.04, 4.42, 13.7], [2.68, 3.81, 13.79], [6.15, 6.72, 13.83], [6.56, 1.79, 13.84], [7.19, 8.24, 13.91], [4.06, 1.1, 14.04], [8.44, 9.55, 14.13], [3.31, 7.1, 14.46], [0.92, 2.1, 14.51], [5.79, 9.14, 14.58], [1.29, 3.87, 14.92], [5.53, 1.02, 15.15], [1.56, 5.55, 15.48], [5.16, 2.78, 15.56], [7.55, 7.6, 15.61], [4.2, 5.15, 15.94], [8.29, 3.78, 16.02], [2.95, 6.46, 16.16], [2.33, 3.09, 16.22], [1.91, 7.98, 16.24], [6.92, 1.07, 16.28], [4.28, 0.47, 16.37], [3.96, 3.54, 16.46], [4.42, 7.43, 16.7], [0.28, 7.93, 16.74], [4.52, 8.96, 17.42], [0.18, 9.46, 17.45], [8.2, 3.53, 17.69], [0.04, 6.6, 17.79], [2.68, 6.0, 17.88], [6.15, 8.91, 17.92], [6.56, 3.98, 17.93], [7.19, 0.61, 18.0], [4.06, 3.29, 18.13], [8.44, 1.92, 18.21], [3.31, 9.29, 18.54], [0.92, 4.29, 18.59], [5.79, 1.51, 18.67], [1.29, 6.05, 19.0], [5.53, 3.2, 19.24], [1.56, 7.74, 19.57], [5.16, 4.97, 19.65], [7.55, 9.79, 19.7], [4.2, 7.33, 20.03], [8.29, 5.97, 20.11], [2.95, 8.65, 20.24], [2.33, 5.28, 20.31], [1.91, 0.35, 20.32], [6.92, 3.26, 20.37], [4.28, 2.65, 20.45], [3.96, 5.72, 20.55], [4.42, 9.62, 20.79], [0.28, 0.3, 20.82], [4.52, 1.33, 21.5], [0.18, 1.83, 21.54], [8.23, 5.72, 21.77], [0.07, 8.83, 21.92], [2.71, 8.22, 21.97], [6.14, 1.29, 22.04], [6.62, 6.2, 22.04], [7.19, 2.81, 22.07], [4.07, 5.58, 22.23], [8.45, 4.12, 22.28], [3.29, 1.59, 22.62], [0.99, 6.46, 22.64], [5.77, 3.73, 22.68], [1.35, 8.22, 23.1], [5.54, 5.39, 23.27], [1.59, 0.04, 23.8], [5.34, 7.15, 23.89], [7.49, 2.28, 23.89], [4.28, 9.54, 24.08], [8.35, 8.02, 24.23], [2.99, 1.02, 24.38], [2.48, 7.4, 24.37], [1.83, 2.53, 24.44], [7.03, 5.3, 24.35], [4.37, 4.91, 24.56], [4.06, 7.95, 24.63], [4.44, 2.12, 24.75], [0.25, 2.28, 25.01], [4.4, 3.56, 25.62], [0.09, 3.76, 26.05], [8.42, 7.81, 25.9], [0.01, 0.98, 26.04], [2.89, 0.74, 26.1], [6.05, 3.53, 26.23], [6.87, 8.41, 26.36], [7.1, 4.95, 26.02], [4.27, 7.95, 26.35], [8.43, 6.14, 26.39], [3.28, 3.92, 26.76], [1.32, 8.4, 26.61], [5.83, 5.94, 26.74], [5.68, 7.55, 27.37], [3.5, 3.95, 49.06], [8.34, 2.81, 48.76], [1.68, 4.81, 49.2], [2.37, 2.37, 48.86], [4.4, 5.66, 49.24], [5.29, 3.06, 48.89], [6.92, 5.67, 48.88], [1.22, 3.54, 47.75], [5.56, 1.42, 47.83], [2.65, 4.55, 46.58], [1.13, 2.06, 46.48], [8.37, 4.57, 46.68], [6.88, 2.14, 46.56], [5.58, 4.66, 46.71], [4.04, 2.13, 46.66], [2.66, 1.3, 45.5], [6.93, 3.8, 45.53], [6.92, 5.43, 44.39], [8.32, 2.97, 44.38], [1.28, 5.41, 44.38], [2.68, 2.97, 44.39], [4.09, 5.42, 44.38], [5.51, 2.96, 44.38], [8.33, 1.33, 43.27], [4.09, 3.78, 43.27], [1.26, 2.14, 42.14], [8.34, 4.6, 42.16], [6.92, 2.15, 42.15], [5.5, 4.59, 42.14], [4.1, 2.15, 42.16], [2.68, 4.61, 42.15], [1.27, 3.78, 41.03], [5.51, 6.24, 41.03], [5.51, 2.97, 39.92], [6.91, 5.42, 39.91], [8.34, 2.96, 39.9], [1.27, 5.43, 39.92], [2.67, 2.97, 39.91], [4.1, 5.41, 39.9], [6.92, 3.78, 38.79], [2.68, 6.24, 38.79], [8.33, 4.59, 37.66], [6.93, 2.15, 37.68], [5.5, 4.61, 37.68], [4.09, 2.14, 37.66], [2.69, 4.6, 37.68], [1.26, 2.15, 37.68], [8.33, 1.33, 36.56], [4.09, 3.78, 36.56], [4.1, 5.43, 35.44], [5.5, 2.97, 35.43], [6.93, 5.41, 35.43], [8.33, 2.97, 35.44], [1.26, 5.42, 35.43], [2.69, 2.96, 35.43], [5.51, 1.33, 34.32], [1.27, 3.78, 34.32], [6.93, 2.13, 33.2], [5.5, 4.58, 33.23], [4.08, 2.11, 33.19], [2.67, 4.62, 33.2], [1.28, 2.15, 33.21], [8.32, 4.62, 33.22], [6.92, 3.78, 32.09], [2.66, 1.29, 32.07], [2.63, 2.92, 30.99], [4.11, 5.43, 31.04], [5.53, 2.92, 30.99], [6.88, 5.44, 31.04], [8.32, 3.02, 30.94], [1.2, 5.42, 31.02], [4.11, 3.74, 29.93], [8.32, 6.21, 29.86], [5.43, 4.56, 28.89], [4.12, 2.24, 28.82], [2.65, 4.67, 29.01], [1.27, 2.18, 28.41], [8.28, 4.62, 28.64], [7.03, 2.11, 28.61], [1.46, 4.13, 27.58], [3.5, 8.86, 49.06], [8.34, 7.72, 48.76], [1.68, 9.71, 49.2], [2.37, 7.28, 48.86], [4.4, 0.75, 49.24], [5.29, 7.97, 48.89], [6.92, 0.76, 48.88], [1.22, 8.45, 47.75], [5.56, 6.33, 47.83], [2.65, 9.46, 46.58], [1.13, 6.97, 46.48], [8.37, 9.48, 46.68], [6.88, 7.05, 46.56], [5.58, 9.57, 46.71], [4.04, 7.04, 46.66], [2.66, 6.21, 45.5], [6.93, 8.71, 45.53], [6.92, 0.52, 44.39], [8.32, 7.88, 44.38], [1.28, 0.51, 44.38], [2.68, 7.88, 44.39], [4.09, 0.51, 44.38], [5.51, 7.87, 44.38], [8.33, 6.24, 43.27], [4.09, 8.69, 43.27], [1.26, 7.05, 42.14], [8.34, 9.51, 42.16], [6.92, 7.06, 42.15], [5.5, 9.5, 42.14], [4.1, 7.06, 42.16], [2.68, 9.52, 42.15], [1.27, 8.69, 41.03], [5.51, 1.33, 41.03], [5.51, 7.88, 39.92], [6.91, 0.51, 39.91], [8.34, 7.87, 39.9], [1.27, 0.52, 39.92], [2.67, 7.88, 39.91], [4.1, 0.51, 39.9], [6.92, 8.69, 38.79], [2.68, 1.33, 38.79], [8.33, 9.5, 37.66], [6.93, 7.06, 37.68], [5.5, 9.52, 37.68], [4.09, 7.05, 37.66], [2.69, 9.51, 37.68], [1.26, 7.06, 37.68], [8.33, 6.24, 36.56], [4.09, 8.69, 36.56], [4.1, 0.52, 35.44], [5.5, 7.88, 35.43], [6.93, 0.51, 35.43], [8.33, 7.88, 35.44], [1.26, 0.51, 35.43], [2.69, 7.87, 35.43], [5.51, 6.24, 34.32], [1.27, 8.69, 34.32], [6.91, 7.09, 33.21], [5.52, 9.53, 33.17], [4.09, 7.05, 33.2], [2.69, 9.48, 33.2], [1.24, 7.07, 33.2], [8.34, 9.51, 33.2], [6.94, 8.71, 32.04], [2.67, 6.25, 32.08], [2.71, 7.92, 30.99], [4.05, 0.45, 30.92], [5.53, 7.89, 30.92], [6.94, 0.51, 30.86], [8.35, 7.86, 30.94], [1.22, 0.54, 30.97], [4.08, 8.66, 29.78], [8.32, 1.41, 29.77], [5.43, 9.13, 28.26], [4.39, 7.03, 28.57], [2.57, 9.46, 28.8], [1.18, 6.91, 28.72], [8.42, 9.68, 28.59], [6.91, 7.23, 28.66], [1.41, 0.37, 27.29]], "relaxed_positions_A": [[1.4, 9.42, 6.76], [1.81, 1.32, 7.08], [5.27, 8.39, 7.1], [7.64, 3.14, 7.18], [4.23, 0.94, 7.85], [8.44, 9.27, 7.84], [2.94, 2.11, 8.19], [2.53, 8.62, 7.89], [1.9, 3.56, 8.1], [6.39, 6.06, 8.16], [4.96, 5.98, 8.27], [4.22, 9.03, 8.13], [4.34, 3.25, 8.22], [0.16, 3.44, 8.39], [4.6, 4.56, 9.28], [0.06, 4.98, 9.18], [8.23, 8.95, 9.5], [0.11, 2.15, 9.57], [2.72, 1.59, 9.81], [6.1, 4.34, 10.01], [6.62, 9.4, 9.74], [7.14, 5.91, 9.86], [4.17, 8.7, 9.82], [8.4, 7.29, 9.83], [3.31, 4.87, 10.29], [0.94, 9.67, 10.44], [5.85, 6.9, 10.61], [1.25, 1.68, 10.87], [5.54, 8.61, 11.03], [1.54, 3.38, 11.41], [5.13, 0.58, 11.45], [7.61, 5.35, 11.53], [4.19, 2.95, 11.85], [8.26, 1.6, 11.94], [2.94, 4.28, 12.07], [2.31, 0.93, 12.18], [1.9, 5.79, 12.13], [6.92, 8.71, 12.19], [4.27, 8.07, 12.25], [3.96, 1.35, 12.38], [4.42, 5.24, 12.61], [0.28, 5.74, 12.65], [4.52, 6.77, 13.33], [0.18, 7.27, 13.37], [8.2, 1.34, 13.61], [0.04, 4.42, 13.7], [2.68, 3.81, 13.79], [6.15, 6.72, 13.83], [6.56, 1.79, 13.84], [7.19, 8.24, 13.91], [4.06, 1.1, 14.04], [8.44, 9.55, 14.13], [3.31, 7.1, 14.46], [0.92, 2.1, 14.51], [5.79, 9.14, 14.58], [1.29, 3.87, 14.92], [5.53, 1.02, 15.15], [1.56, 5.55, 15.48], [5.16, 2.78, 15.56], [7.55, 7.6, 15.61], [4.2, 5.15, 15.94], [8.29, 3.78, 16.02], [2.95, 6.46, 16.16], [2.33, 3.09, 16.22], [1.91, 7.98, 16.24], [6.92, 1.07, 16.28], [4.28, 0.47, 16.37], [3.96, 3.54, 16.46], [4.42, 7.43, 16.7], [0.28, 7.93, 16.74], [4.52, 8.96, 17.42], [0.18, 9.46, 17.45], [8.2, 3.53, 17.69], [0.04, 6.6, 17.79], [2.68, 6.0, 17.88], [6.15, 8.91, 17.92], [6.56, 3.98, 17.93], [7.19, 0.61, 18.0], [4.06, 3.29, 18.13], [8.44, 1.92, 18.21], [3.31, 9.29, 18.54], [0.92, 4.29, 18.59], [5.79, 1.51, 18.67], [1.29, 6.05, 19.0], [5.53, 3.2, 19.24], [1.56, 7.74, 19.57], [5.16, 4.97, 19.65], [7.55, 9.79, 19.7], [4.2, 7.33, 20.03], [8.29, 5.97, 20.11], [2.95, 8.65, 20.24], [2.33, 5.28, 20.31], [1.91, 0.35, 20.32], [6.92, 3.26, 20.37], [4.28, 2.65, 20.45], [3.96, 5.72, 20.55], [4.42, 9.62, 20.79], [0.28, 0.3, 20.82], [4.52, 1.33, 21.5], [0.18, 1.83, 21.54], [8.23, 5.72, 21.77], [0.06, 8.82, 21.91], [2.7, 8.21, 21.96], [6.15, 1.29, 22.02], [6.61, 6.19, 22.01], [7.19, 2.81, 22.07], [4.07, 5.58, 22.22], [8.46, 4.11, 22.27], [3.28, 1.61, 22.6], [0.99, 6.46, 22.62], [5.77, 3.73, 22.65], [1.34, 8.22, 23.1], [5.55, 5.39, 23.27], [1.59, 0.04, 23.77], [5.34, 7.16, 23.84], [7.47, 2.28, 23.86], [4.28, 9.55, 24.06], [8.36, 7.99, 24.21], [2.99, 1.04, 24.38], [2.5, 7.39, 24.33], [1.79, 2.51, 24.4], [7.03, 5.28, 24.33], [4.38, 4.9, 24.52], [4.08, 7.96, 24.61], [4.43, 2.14, 24.73], [0.22, 2.25, 25.0], [4.39, 3.57, 25.61], [0.05, 3.74, 26.01], [8.4, 7.79, 25.89], [-0.04, 0.96, 26.01], [2.89, 0.76, 26.09], [6.05, 3.51, 26.19], [6.84, 8.4, 26.32], [7.1, 4.94, 26.0], [4.26, 7.92, 26.31], [8.44, 6.12, 26.34], [3.19, 4.07, 26.59], [1.33, 8.39, 26.53], [5.83, 5.94, 26.69], [5.66, 7.56, 27.36], [3.49, 3.94, 48.99], [8.33, 2.8, 48.69], [1.67, 4.79, 49.14], [2.36, 2.35, 48.79], [4.39, 5.64, 49.17], [5.28, 3.05, 48.82], [6.91, 5.66, 48.81], [1.21, 3.53, 47.69], [5.54, 1.41, 47.76], [2.63, 4.54, 46.51], [1.11, 2.04, 46.41], [8.36, 4.55, 46.61], [6.87, 2.12, 46.5], [5.57, 4.64, 46.64], [4.03, 2.11, 46.59], [2.65, 1.29, 45.43], [6.92, 3.79, 45.46], [6.91, 5.41, 44.33], [8.31, 2.95, 44.31], [1.26, 5.4, 44.31], [2.67, 2.96, 44.33], [4.07, 5.41, 44.31], [5.5, 2.94, 44.31], [8.32, 1.31, 43.2], [4.08, 3.77, 43.2], [1.25, 2.12, 42.07], [8.33, 4.58, 42.09], [6.9, 2.14, 42.08], [5.49, 4.58, 42.07], [4.09, 2.13, 42.09], [2.66, 4.59, 42.08], [1.26, 3.77, 40.96], [5.49, 6.22, 40.96], [5.5, 2.96, 39.85], [6.9, 5.41, 39.84], [8.33, 2.94, 39.84], [1.26, 5.41, 39.85], [2.66, 2.95, 39.84], [4.09, 5.4, 39.84], [6.91, 3.77, 38.73], [2.67, 6.22, 38.73], [8.31, 4.58, 37.59], [6.92, 2.13, 37.61], [5.49, 4.59, 37.61], [4.08, 2.12, 37.59], [2.68, 4.58, 37.61], [1.25, 2.14, 37.61], [8.32, 1.31, 36.49], [4.08, 3.77, 36.49], [4.08, 5.41, 35.38], [5.49, 2.95, 35.36], [6.92, 5.4, 35.36], [8.32, 2.96, 35.38], [1.25, 5.41, 35.36], [2.68, 2.94, 35.36], [5.49, 1.31, 34.25], [1.26, 3.77, 34.25], [6.91, 2.11, 33.12], [5.49, 4.56, 33.17], [4.07, 2.12, 33.13], [2.66, 4.6, 33.13], [1.26, 2.12, 33.14], [8.31, 4.6, 33.16], [6.9, 3.77, 32.03], [2.65, 1.28, 32.01], [2.62, 2.9, 30.9], [4.12, 5.4, 31.0], [5.54, 2.88, 30.91], [6.86, 5.43, 30.98], [8.31, 3.01, 30.89], [1.19, 5.39, 30.96], [4.11, 3.73, 29.85], [8.31, 6.19, 29.82], [5.42, 4.58, 28.81], [4.07, 2.26, 28.68], [2.66, 4.69, 28.97], [1.25, 2.15, 28.38], [8.28, 4.59, 28.59], [7.01, 2.11, 28.56], [1.45, 4.1, 27.57], [3.49, 8.85, 48.99], [8.33, 7.71, 48.69], [1.67, 9.7, 49.14], [2.36, 7.26, 48.79], [4.39, 0.73, 49.17], [5.28, 7.96, 48.82], [6.91, 0.75, 48.81], [1.21, 8.44, 47.69], [5.54, 6.32, 47.76], [2.63, 9.44, 46.51], [1.11, 6.95, 46.41], [8.36, 9.46, 46.61], [6.87, 7.03, 46.5], [5.57, 9.55, 46.64], [4.03, 7.02, 46.59], [2.65, 6.2, 45.43], [6.92, 8.7, 45.46], [6.91, 0.5, 44.33], [8.31, 7.86, 44.31], [1.26, 0.49, 44.31], [2.67, 7.86, 44.33], [4.07, 0.5, 44.31], [5.5, 7.85, 44.31], [8.32, 6.22, 43.2], [4.08, 8.68, 43.2], [1.25, 7.03, 42.07], [8.33, 9.49, 42.09], [6.9, 7.05, 42.08], [5.49, 9.48, 42.07], [4.09, 7.04, 42.09], [2.66, 9.5, 42.08], [1.26, 8.68, 40.96], [5.49, 1.31, 40.96], [5.5, 7.86, 39.85], [6.9, 0.5, 39.84], [8.33, 7.85, 39.84], [1.26, 0.5, 39.85], [2.66, 7.86, 39.84], [4.09, 0.49, 39.84], [6.91, 8.68, 38.73], [2.67, 1.31, 38.73], [8.31, 9.48, 37.59], [6.92, 7.04, 37.61], [5.49, 9.5, 37.61], [4.08, 7.03, 37.59], [2.68, 9.49, 37.61], [1.25, 7.05, 37.61], [8.32, 6.22, 36.49], [4.08, 8.68, 36.49], [4.08, 0.5, 35.38], [5.49, 7.86, 35.36], [6.92, 0.49, 35.36], [8.32, 7.86, 35.38], [1.25, 0.5, 35.36], [2.68, 7.85, 35.36], [5.49, 6.22, 34.25], [1.26, 8.68, 34.25], [6.9, 7.08, 33.14], [5.51, 9.51, 33.11], [4.08, 7.05, 33.13], [2.68, 9.48, 33.15], [1.24, 7.05, 33.13], [8.32, 9.5, 33.13], [6.92, 8.69, 31.99], [2.67, 6.24, 32.03], [2.7, 7.92, 30.94], [4.05, 0.45, 30.86], [5.51, 7.87, 30.86], [6.92, 0.49, 30.82], [8.34, 7.84, 30.89], [1.21, 0.52, 30.93], [4.07, 8.65, 29.75], [8.29, 1.4, 29.74], [5.43, 9.15, 28.23], [4.4, 7.01, 28.55], [2.61, 9.5, 28.72], [1.19, 6.9, 28.68], [8.4, 9.66, 28.55], [6.92, 7.23, 28.6], [1.39, 0.36, 27.27]], "largest_force_eV_per_A": 0.15}, "notes_on_the_results": {"warnings": ["As₂O₅'s bare levels, and so the dipole, are those of its partly filled plane, and may be far from a real surface's. So may the line-up, where the crystals hardly bond.", "Alone, the slab of RhF₃ has states deep in its gap, as a face that isn't fully reconstructed does. Its bare levels, the dipole and the work may therefore be far from a real surface's, and so may the line-up where the crystals hardly bond.", "The joined cell has next to no gap in r²SCAN, so the offsets depend on how the states there are filled.", "The joined cell has rearranged, moving an atom of Rh in RhF₃ by 1.5 Å, and another search could end elsewhere."]}, "run_times": ["structure search with the learned potential PET-MAD and D3 (300 atoms): 1,218 s on 16 vCPUs (Intel Xeon).", "r²SCAN+rVV10 potentials and edges of a bulk crystal in our DFT code, 2 runs (8 to 28 atoms): 4 to 23 s each on 16 vCPUs (AMD EPYC, Intel Xeon).", "HSE06 band edges of a bulk crystal in our DFT code (28 atoms): 14 s on 60 vCPUs (AMD EPYC).", "HSE06 band edges of a bulk crystal in our DFT code (8 atoms): 6 s on 16 vCPUs (AMD EPYC).", "r²SCAN+rVV10 relaxation of a slab in our DFT code, 3 runs (140 to 300 atoms): 207 to 2,493 s each on 16 vCPUs (AMD EPYC, Intel Xeon).", "r²SCAN+rVV10 single point of a slab in our DFT code, 3 runs (140 to 300 atoms): 69 to 856 s each on 16 vCPUs (AMD EPYC, Intel Xeon)."]}